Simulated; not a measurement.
{"series": "Adsorption of the hydrides of Si, P, S and Cl on GaN(10-10), with one NH₂ on each top Ga and one H on each top N", "what_changes": "the element", "about": "These values are gathered from the members' own records, and the series may have further members that aren't given here. A pair of members is compared in the methods that have both. The methods disagree on it if two put it in opposite orders, each by more than any stated margin, and it's otherwise too close to tell if one is within that margin. Signs are counted likewise. A percentage is null where the mean size is within the margin. Agreement between methods doesn't show that they're right.", "quantities": [{"quantity": "adsorption energy, in eV", "methods_and_checks": ["Plane-wave PAW DFT, with one adsorbate in a periodic slab's cell. A learned potential proposed the poses, r²SCAN+rVV10 relaxed the best, and the other functionals took its lowest structure, which they relaxed again on metals and left as it was elsewhere, so another form may be lower in them. Each value is for the lowest structure found in which the adsorbate stays whole, counted from the clean slab and the free adsorbate, and is negative for binding. A member that reacted in every start, or in effect in its lowest structure, is missing. Reactions weren't searched for and no barrier was calculated, so a member with no remark on a lower product may be only metastable too. Members can also differ in their cell, as each one's coverage shows, and unlike surfaces in their slab's thickness and in how fully they're ended."], "members": [{"member": "SiH4", "note": "1.0 per nm²; no bond to the surface; its class is unchecked against measurements", "r²SCAN+rVV10": -0.28, "rev-vdW-DF2": -0.22, "RPBE-D3": -0.26, "HSE06-D3": -0.34, "ωB97M-V": -0.31}, {"member": "PH3", "note": "1.0 per nm²; no bond to the surface; its class is unchecked against measurements", "r²SCAN+rVV10": -0.27, "rev-vdW-DF2": -0.22, "RPBE-D3": -0.26, "HSE06-D3": -0.31, "ωB97M-V": -0.28}, {"member": "H2S", "note": "1.0 per nm²; hydrogen-bonded; its class is unchecked against measurements", "r²SCAN+rVV10": -0.41, "rev-vdW-DF2": -0.35, "RPBE-D3": -0.41, "HSE06-D3": -0.45, "ωB97M-V": -0.34}, {"member": "HCl", "note": "1.0 per nm²; no bond to the surface; the search also met a lower product of a reaction, at -1.64 eV in r²SCAN+rVV10; its class is unchecked against measurements", "r²SCAN+rVV10": -0.21, "rev-vdW-DF2": -0.17, "RPBE-D3": -0.19, "HSE06-D3": -0.21, "ωB97M-V": -0.2}], "agreement": {"margin": 0.05, "all methods": {"on_each_member's_sign": {"agree": 4, "disagree": 0}, "on_each_pair's_order": {"agree": 2, "disagree": 0, "too_close_to_tell": 4}}, "rev-vdW-DF2 against r²SCAN+rVV10": {"on_each_member's_sign": {"agree": 4, "disagree": 0}, "on_each_pair's_order": {"agree": 3, "disagree": 0, "too_close_to_tell": 3}, "mean_difference": 0.0525, "mean_absolute_difference_as_percent_of_the_mean_size": 17.9, "mean_absolute_difference_in_changes_between_members_as_percent_of_their_mean_size": 11.5}, "RPBE-D3 against r²SCAN+rVV10": {"on_each_member's_sign": {"agree": 4, "disagree": 0}, "on_each_pair's_order": {"agree": 5, "disagree": 0, "too_close_to_tell": 1}, "mean_difference": 0.0125, "mean_absolute_difference_as_percent_of_the_mean_size": 4.3, "mean_absolute_difference_in_changes_between_members_as_percent_of_their_mean_size": 11.5}, "HSE06-D3 against r²SCAN+rVV10": {"on_each_member's_sign": {"agree": 4, "disagree": 0}, "on_each_pair's_order": {"agree": 5, "disagree": 0, "too_close_to_tell": 1}, "mean_difference": -0.035, "mean_absolute_difference_as_percent_of_the_mean_size": 12.0, "mean_absolute_difference_in_changes_between_members_as_percent_of_their_mean_size": 29.5}, "ωB97M-V against r²SCAN+rVV10": {"on_each_member's_sign": {"agree": 4, "disagree": 0}, "on_each_pair's_order": {"agree": 4, "disagree": 0, "too_close_to_tell": 2}, "mean_difference": 0.01, "mean_absolute_difference_as_percent_of_the_mean_size": 10.3, "mean_absolute_difference_in_changes_between_members_as_percent_of_their_mean_size": 52.5}}}]}